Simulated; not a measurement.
{"material": "P-4m2 CdZnTe₂(001) [zincblende (100)] on Pa-3 ZnSe₂(100)", "family": "junctions of semiconductors and insulators", "design": {"substrate": "ZnSe2", "film": "CdZnTe2", "fit": 1}, "method": "One abrupt interface between two stoichiometric slabs in vacuum, at 0 K, with the film strained to the substrate. Indices are on the axes of each space group's standard setting. Each crystal was relaxed beforehand in r²SCAN+rVV10 in VASP. The learned potential PET-MAD ranked its faces and endings, and with D3 chose the arrangement, and but for magnetic metals and some other magnets set the film's thinning and inner displacements and each slab's far face, which DFT holds as they are. r²SCAN+rVV10 in our DFT code (PAW, 480 eV, dipole correction) relaxed up to 6 Å on each side of the interface, and the same atoms of each slab alone, for up to three pairs of endings. The values are those of the pair with the highest work of separation less the cost of its two cuts, which is the potential's less what the bare slabs gain in DFT. Band edges are those of the unstrained bulk crystals in HSE06, plus any spin–orbit shift from r²SCAN in VASP, lined up by the atoms' potentials in each slab's middle, and followed to the interface along any field there.", "check_against_measurements": {"summary": "The valence offsets were compared with published measurements on 103 pairs, whatever face was measured, and the conduction offsets on 40, many of them derived from measured gaps. They were 0.91 and 0.93 eV off (root mean square). Half of the valence offsets were within 0.38 eV, but 19 missed by over 1 eV, and the worst by 3.9 eV. Sorted afterwards, those with a face that is said to be made neutral by a partly filled plane, or with a warning of a field, did no better than predicting no change, and those with a gap of over 6 eV were about 1.2 eV off. The work and the dipole are unchecked. About a fifth of the library was added after this comparison: most of its magnets, ordered alloys and semimetals, every crystal of over 24 atoms, and those with Pr, Nd or a noble gas.", "properties": {"valence offset": {"bar": "missed, with a mean error in a change of 0.92 eV, against a bar of 0.35 and 1.76 for predicting no change", "least_change_taken_as_resolved": "0.95 eV"}, "conduction offset": {"bar": "missed, with a mean error in a change of 0.70 eV, against a bar of 0.35 and 1.42 for predicting no change", "least_change_taken_as_resolved": "0.95 eV"}}}, "warnings": ["Under this face, CdZnTe₂'s ordered cell has planes with unlike shares of Cd and Zn, where a random alloy's are alike. So its bare levels and the values belong to this ordering and ending, and needn't be the alloy's.", "CdZnTe₂ is a small ordered cell, which stands for a crystal whose mixed atoms are usually disordered. Its gap and band edges may differ from a random one's by a few tenths of an eV.", "Nothing tests how far the two crystals would react in time, or whether this interface could be grown. Other faces, endings or oxygen contents can give very different values."], "caution": "Some of these results are doubtful; see the notes after them.", "substrate": {"formula": "ZnSe2", "space_group": "Pa-3", "lattice_lengths_A": [6.28, 6.28, 6.28], "face": "(100)", "cells_in_the_ending": 1, "outer_planes_before_relaxing": "Se₂, Zn₂ at 0.7 Å, Se₂ at 1.4 Å", "on_the_relaxed_bare_face": "each element's outermost atom lies at a depth of 0.0 Å for Se and 1.0 Å for Zn", "hse06_gap_eV": 1.65, "r2scan_rvv10_gap_without_spin_orbit_coupling_eV": 1.12, "spin_orbit_coupling_included": true, "bare_ionisation_energy_eV": 5.35, "bare_electron_affinity_eV": 3.7}, "film": {"formula": "CdZnTe2", "space_group": "P-4m2", "lattice_lengths_A": [4.431, 4.431, 6.381], "face": "(001)", "cells_in_the_ending": 2, "outer_planes_before_relaxing": "Zn, Te₂ at 1.5 Å", "on_the_relaxed_bare_face": "each element's outermost atom lies at a depth of 0.0 Å for Te, 0.0 Å for Zn and 1.8 Å for Cd", "note": "The lattice lengths are the unstrained crystal's, and the bare levels the strained film's.", "hse06_gap_eV": 1.53, "r2scan_rvv10_gap_without_spin_orbit_coupling_eV": 1.36, "spin_orbit_coupling_included": true, "bare_ionisation_energy_eV": 5.2, "bare_electron_affinity_eV": 3.67}, "fit": "2 cells of CdZnTe₂(001) on 1 of ZnSe₂(100), with [110] along [010], in 39.4 Å² and 80 atoms; the film is strained by +0.2% and +0.2% in the plane and −0.2% along its normal", "values": {"valence_offset_eV": 0.22, "conduction_offset_eV": 0.1, "work_of_separation_J_per_m2": 0.5, "shortest_distance_across_A": 2.56, "interface_dipole_eV": 0.07, "alignment": "between types I and II, as the two conduction edges are nearly level"}, "standard_errors": {}, "definitions": {"valence_offset_eV": "The film's valence edge less the substrate's.", "conduction_offset_eV": "The film's conduction edge less the substrate's.", "work_of_separation_J_per_m2": "The energy to part the interface into two relaxed slabs, with the film still strained.", "shortest_distance_across_A": "The shortest distance between an atom of the substrate and one of the film.", "interface_dipole_eV": "How far joining raises the film's levels against the substrate's, from where a common vacuum level puts them."}, "search": ["the learned potential PET-MAD, with D3's dispersion, relaxed 32 placings, and has a work of separation of 0.46 J/m² for this one", "ZnSe₂ ends, before relaxing and in one cell of its face, in Se₂, Zn₂ at 0.7 Å, Se₂ at 1.4 Å", "CdZnTe₂(001) is made neutral by a partly filled outer plane, and ends, before relaxing and in 2 cells of its face, in Zn, Te₂ at 1.5 Å", "CdZnTe₂'s indices are on its ordered cell's axes, and its (001) is the (100) face of its parent zincblende"], "other_endings": [], "bonding": "shortest distance across 2.56 Å (Zn–Se, the film's atom first); contacts within 1.17 times their covalent radii and 0.7 Å of both atoms' shortest: Zn–Se 2.5 per nm² at 2.56 Å", "structure": {"cell_A": [[6.28, 0.0, 0.0], [0.0, 6.28, 0.0], [0.0, 0.0, 64.0]], "symbols": "Se Se Zn Zn Se Se Se Se Zn Zn Se Se Se Se Zn Zn Se Se Se Se Zn Zn Se Se Se Se Zn Zn Se Se Se Se Zn Zn Se Se Se Se Zn Zn Se Se Se Se Zn Zn Se Se Zn Te Te Cd Cd Te Te Zn Zn Te Te Cd Cd Te Te Zn Zn Te Te Cd Cd Te Te Zn Zn Te Te Cd Cd Te Te Zn", "substrate_atoms": 48, "positions_from_the_learned_potential_A": [[3.84, 3.96, 7.75], [5.58, 0.82, 7.75], [6.07, 3.19, 8.72], [3.36, 0.04, 8.71], [2.44, 2.52, 9.04], [0.7, 5.67, 9.04], [3.85, 5.58, 11.03], [5.58, 2.44, 11.03], [0.07, 6.25, 11.55], [3.08, 3.11, 11.54], [2.45, 0.69, 12.33], [0.69, 3.83, 12.33], [3.82, 3.82, 14.08], [5.6, 0.68, 14.08], [0.0, 3.14, 14.77], [3.14, 0.0, 14.77], [2.46, 2.46, 15.45], [0.68, 5.6, 15.45], [3.82, 5.6, 17.22], [5.6, 2.46, 17.22], [0.0, 0.0, 17.91], [3.14, 3.14, 17.91], [2.46, 0.68, 18.59], [0.68, 3.82, 18.59], [3.82, 3.82, 20.36], [5.6, 0.68, 20.36], [0.0, 3.14, 21.05], [3.14, 0.0, 21.05], [2.46, 2.46, 21.73], [0.68, 5.6, 21.73], [3.82, 5.6, 23.5], [5.6, 2.46, 23.5], [0.0, 0.0, 24.19], [3.14, 3.14, 24.19], [2.46, 0.68, 24.87], [0.68, 3.82, 24.87], [3.81, 3.84, 26.62], [5.59, 0.69, 26.64], [6.23, 3.14, 27.33], [3.18, 6.27, 27.37], [2.43, 2.45, 27.93], [0.69, 5.61, 27.98], [3.84, 5.64, 29.86], [5.52, 2.52, 29.83], [0.09, 0.12, 30.34], [3.0, 3.14, 30.28], [2.42, 0.74, 31.18], [0.67, 3.88, 31.14], [4.58, 5.49, 56.25], [0.03, 3.76, 56.25], [2.85, 0.94, 56.25], [4.59, 2.35, 54.47], [1.45, 5.49, 54.48], [3.02, 3.92, 52.74], [6.15, 0.77, 52.74], [4.58, 5.49, 51.29], [1.44, 2.35, 51.29], [6.15, 3.92, 49.83], [3.01, 0.78, 49.83], [4.58, 2.35, 48.1], [1.44, 5.49, 48.1], [3.01, 3.92, 46.38], [6.15, 0.78, 46.38], [4.58, 5.49, 44.92], [1.44, 2.35, 44.92], [6.15, 3.92, 43.46], [3.01, 0.78, 43.46], [4.58, 2.35, 41.74], [1.44, 5.49, 41.74], [3.01, 3.92, 40.02], [6.15, 0.78, 40.02], [4.58, 5.49, 38.56], [1.44, 2.35, 38.56], [6.17, 3.93, 37.1], [2.99, 0.76, 37.12], [4.54, 2.34, 35.42], [1.42, 5.53, 35.32], [3.23, 4.1, 33.68], [5.97, 0.68, 33.61], [1.28, 2.59, 33.26]], "relaxed_positions_A": [[3.84, 3.96, 7.75], [5.58, 0.82, 7.75], [6.07, 3.19, 8.72], [3.36, 0.04, 8.71], [2.44, 2.52, 9.04], [0.7, 5.67, 9.04], [3.85, 5.58, 11.03], [5.58, 2.44, 11.03], [0.07, 6.25, 11.55], [3.08, 3.11, 11.54], [2.45, 0.69, 12.33], [0.69, 3.83, 12.33], [3.82, 3.82, 14.08], [5.6, 0.68, 14.08], [0.0, 3.14, 14.77], [3.14, 0.0, 14.77], [2.46, 2.46, 15.45], [0.68, 5.6, 15.45], [3.82, 5.6, 17.22], [5.6, 2.46, 17.22], [0.0, 0.0, 17.91], [3.14, 3.14, 17.91], [2.46, 0.68, 18.59], [0.68, 3.82, 18.59], [3.82, 3.82, 20.36], [5.6, 0.68, 20.36], [0.0, 3.14, 21.05], [3.14, 0.0, 21.05], [2.46, 2.46, 21.73], [0.68, 5.6, 21.73], [3.82, 5.6, 23.5], [5.6, 2.46, 23.5], [0.0, 0.0, 24.19], [3.14, 3.14, 24.19], [2.46, 0.68, 24.87], [0.68, 3.82, 24.87], [3.81, 3.84, 26.63], [5.59, 0.69, 26.64], [6.23, 3.14, 27.34], [3.18, 6.26, 27.4], [2.42, 2.46, 27.95], [0.69, 5.61, 28.0], [3.84, 5.63, 29.87], [5.53, 2.51, 29.83], [0.11, 0.14, 30.38], [2.98, 3.16, 30.31], [2.45, 0.76, 31.19], [0.63, 3.89, 31.16], [4.59, 5.49, 56.23], [0.04, 3.76, 56.23], [2.86, 0.94, 56.23], [4.6, 2.35, 54.45], [1.46, 5.49, 54.46], [3.03, 3.92, 52.72], [6.16, 0.77, 52.72], [4.59, 5.49, 51.27], [1.45, 2.35, 51.27], [6.16, 3.92, 49.81], [3.02, 0.78, 49.81], [4.59, 2.35, 48.08], [1.45, 5.49, 48.08], [3.02, 3.92, 46.36], [6.16, 0.78, 46.36], [4.59, 5.49, 44.9], [1.45, 2.35, 44.9], [6.16, 3.92, 43.44], [3.02, 0.78, 43.44], [4.59, 2.35, 41.72], [1.45, 5.49, 41.72], [3.02, 3.92, 40.0], [6.16, 0.78, 40.0], [4.59, 5.49, 38.54], [1.45, 2.35, 38.54], [6.19, 3.93, 37.07], [2.99, 0.76, 37.09], [4.56, 2.34, 35.42], [1.44, 5.53, 35.3], [3.26, 4.09, 33.66], [5.96, 0.66, 33.58], [1.27, 2.59, 33.27]], "largest_force_eV_per_A": 0.035}, "notes_on_the_results": {"warnings": ["CdZnTe₂'s bare levels, and so the dipole, are those of its partly filled plane, and may be far from a real surface's. So may the line-up, where the crystals hardly bond.", "Alone, the slab of CdZnTe₂ has rearranged, moving an atom of Zn by 1.4 Å, much as in the joined cell. Its bare levels are that slab's, and the work is measured against it."]}, "run_times": ["structure search with the learned potential PET-MAD and D3 (80 atoms): 147 s on 16 vCPUs (AMD EPYC).", "r²SCAN+rVV10 potentials and edges of a bulk crystal in our DFT code, 2 runs (4 to 12 atoms): 4 to 5 s each on 16 vCPUs (AMD EPYC).", "HSE06 band edges of a bulk crystal in our DFT code, 2 runs (4 to 12 atoms): 8 to 35 s each on 16 vCPUs (AMD EPYC, Intel Xeon).", "r²SCAN+rVV10 relaxation of a slab in our DFT code, 3 runs (32 to 80 atoms): 59 to 367 s each on 16 vCPUs (AMD EPYC, Intel Xeon).", "r²SCAN+rVV10 single point of a slab in our DFT code, 3 runs (32 to 80 atoms): 47 to 164 s each on 16 vCPUs (AMD EPYC, Intel Xeon)."]}